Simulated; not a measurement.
{"series": "Adsorption of O on α-Al₂O₃(1-102)", "what_changes": "how the surface is ended", "about": "These values are gathered from the members' own records, and the series may have further members that aren't given here. A pair of members is compared in the methods that have both. The methods disagree on it if two put it in opposite orders, each by more than any stated margin, and it's otherwise too close to tell if one is within that margin. Signs are counted likewise. A percentage is null where the mean size is within the margin. Agreement between methods doesn't show that they're right.", "quantities": [{"quantity": "adsorption energy, in eV", "methods_and_checks": ["Plane-wave PAW DFT, with one adsorbate in a periodic slab's cell. A learned potential proposed the poses, r²SCAN+rVV10 relaxed the best, and the other functionals took its lowest structure, which they relaxed again on metals and left as it was elsewhere, so another form may be lower in them. Each value is for the lowest structure found in which the adsorbate stays whole, counted from the clean slab and the free adsorbate, and is negative for binding. A member that reacted in every start, or in effect in its lowest structure, is missing. Reactions weren't searched for and no barrier was calculated, so a member with no remark on a lower product may be only metastable too. Members can also differ in their cell, as each one's coverage shows, and unlike surfaces in their slab's thickness and in how fully they're ended."], "members": [{"member": "bare α-Al₂O₃(1-102)", "note": "0.8 per nm²; O bonded to the surface's Al at 1.77 Å; its class is unchecked against measurements", "r²SCAN+rVV10": -1.79, "rev-vdW-DF2": -2.13, "RPBE-D3": -1.8, "HSE06-D3": -1.62, "ωB97M-V": -1.69}, {"member": "fluorinated α-Al₂O₃(1-102), with 8.2 terminal F and 8.2 bridging F per nm²", "note": "0.8 per nm²; O bonded to the surface's Al at 1.75 Å, with 3 Al–O and 3 Al–F bonds of the slab opened, reaching below the outermost atoms; counted from a metastable form of the clean slab; its class is unchecked against measurements; its own record has a doubt", "r²SCAN+rVV10": -0.71, "rev-vdW-DF2": -1.14, "RPBE-D3": -0.93, "HSE06-D3": 0.01}, {"member": "hydroxylated α-Al₂O₃(1-102), with 4.1 terminal OH and 4.1 bridging OH per nm²", "note": "0.8 per nm²; O bonded to the surface's Al at 1.90 Å, hydrogen-bonded, with 1 Al–O bond of the slab opened; counted from a metastable form of the clean slab; its class is unchecked against measurements", "r²SCAN+rVV10": -2.52, "rev-vdW-DF2": -2.85, "RPBE-D3": -2.47, "HSE06-D3": -2.31, "ωB97M-V": -2.42}], "agreement": {"margin": 0.05, "all methods": {"on_each_member's_sign": {"agree": 2, "disagree": 0, "too_close_to_tell": 1}, "on_each_pair's_order": {"agree": 3, "disagree": 0}}, "rev-vdW-DF2 against r²SCAN+rVV10": {"on_each_member's_sign": {"agree": 3, "disagree": 0}, "on_each_pair's_order": {"agree": 3, "disagree": 0}, "mean_difference": -0.367, "mean_absolute_difference_as_percent_of_the_mean_size": 21.9, "mean_absolute_difference_in_changes_between_members_as_percent_of_their_mean_size": 5.5}, "RPBE-D3 against r²SCAN+rVV10": {"on_each_member's_sign": {"agree": 3, "disagree": 0}, "on_each_pair's_order": {"agree": 3, "disagree": 0}, "mean_difference": -0.06, "mean_absolute_difference_as_percent_of_the_mean_size": 5.6, "mean_absolute_difference_in_changes_between_members_as_percent_of_their_mean_size": 14.9}, "HSE06-D3 against r²SCAN+rVV10": {"on_each_member's_sign": {"agree": 2, "disagree": 0, "too_close_to_tell": 1}, "on_each_pair's_order": {"agree": 3, "disagree": 0}, "mean_difference": 0.367, "mean_absolute_difference_as_percent_of_the_mean_size": 21.9, "mean_absolute_difference_in_changes_between_members_as_percent_of_their_mean_size": 30.4}, "ωB97M-V against r²SCAN+rVV10": {"on_each_member's_sign": {"agree": 2, "disagree": 0}, "on_each_pair's_order": {"agree": 1, "disagree": 0}, "mean_difference": 0.1, "mean_absolute_difference_as_percent_of_the_mean_size": 4.6, "mean_absolute_difference_in_changes_between_members_as_percent_of_their_mean_size": 0.0}}}]}